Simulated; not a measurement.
{"material": "Pm-3m HoRh(111) on I4/mmm SnF₄(001)", "family": "metals on semiconductors and insulators", "design": {"substrate": "SnF4", "film": "HoRh", "fit": 1}, "method": "One abrupt interface between two stoichiometric slabs in vacuum, at 0 K, with the film strained to the substrate. The bulk runs that line the slabs up are on that build too, but HSE06's edges are from an earlier one, and keep the places that they have there against the middle of r²SCAN+rVV10's gap. Indices are on the axes of each space group's standard setting. Each crystal was relaxed beforehand in r²SCAN+rVV10 in VASP. The learned potential PET-MAD ranked its faces and endings, and with D3 chose the arrangement, and but for magnetic metals and some other magnets set the film's thinning and inner displacements and each slab's far face, which DFT holds as they are. On earlier builds of our DFT code (PAW, 480 eV, dipole correction), r²SCAN+rVV10 first relaxed up to 6 Å on each side of the interface, and the same atoms of each slab alone, for up to three pairs of endings. The values are those of the pair with the highest work of separation less the cost of its two cuts, which is the potential's less what the bare slabs gain in DFT. Band edges are those of the unstrained bulk crystals in HSE06, plus any spin–orbit shift, lined up by the atoms' potentials in each slab's middle, and followed to the interface along any field there. The spin–orbit shifts of SnF₄ are from r²SCAN in VASP.", "check_against_measurements": {"summary": "The barriers were compared with published measurements on 249 pairs, whatever face was measured and with a pair's two barriers related by its measured gap, and were 0.45 eV off for electrons and 0.53 for holes (root mean square), with the largest misses on wide gaps. Their differences between two substrates under one metal beat predicting none, though for electrons only narrowly without the gaps of over 5 eV, but those between two metals on one substrate didn't: they were 0.44 eV off against 0.38, though 70% of those measured at 0.2 eV or more had the right sign. The works were compared with those of 62 pairs, mostly from liquid drops on ceramics or glass and then raised by 28% (the median by which the solid metals' calculated surface energies exceed their liquids' measured surface tensions), and were 0.76 J/m² too high on average, most of all on nitrides, SiC and diamond, and their differences were worse than predicting none (1.04 against 0.54 J/m²). The dipole is unchecked. Where two metals' barriers were calculated to differ by 0.65 eV or more, the measured difference was typically a third of that, so a ranking of metals is the calculation's, and may not hold in real contacts. The 25 electron barriers that were calculated at 0.6 eV or less, with 1.5 eV or more for holes, were 0.5 eV too low on average. About a fifth of the library was added after this comparison: most of its magnets, ordered alloys and semimetals, every crystal of over 24 atoms, and those with Pr, Nd or a noble gas. Eleven electron barriers with those metals, seven of them Cr's, were then 0.77 eV off, or 0.43 without Cr on BN, which was 2.2 eV too low. Three more were stopped unfinished.", "properties": {"electron barrier": {"bar": "missed, with an error in a change of substrate of 0.63 eV, against a bar of 0.40 and 1.31 for predicting no change", "least_change_taken_as_resolved": "0.65 eV"}, "hole barrier": {"bar": "missed, with an error in a change of substrate of 0.80 eV, against a bar of 0.40 and 1.71 for predicting no change", "least_change_taken_as_resolved": "0.8 eV"}}, "failed": {"a barrier's change between two metals on one substrate": "an error of 0.44 eV, against a bar of 0.40 and 0.38 for predicting no change", "work of separation": "an error in a change of 1.04 J/m², against a bar of 0.45 and 0.54 for predicting no change"}}, "known_limit": "Against measurements of liquid metals on crystals with a gap, this method's works of separation did worse than predicting no change. They are those of ideal, clean faces, and can be many times the measured ones, above all on diamond, SiC and nitrides. Our DFT code often warns that a k-mesh, which is shifted off Γ, lacks the crystal's symmetry. For 107 bulk crystals with that warning, the HSE06 gaps were within 0.1 eV of VASP's. Its effect on the slabs is untested.", "warnings": ["Nothing tests how far the two crystals would react in time, or whether this interface could be grown. Other faces, endings or oxygen contents can give very different values."], "caution": "Some of these results are doubtful; see the notes after them.", "substrate": {"formula": "SnF4", "space_group": "I4/mmm", "lattice_lengths_A": [4.065, 4.065, 7.606], "face": "(001)", "cells_in_the_ending": 1, "outer_planes_before_relaxing": "F, SnF₂ at 1.9 Å", "on_the_relaxed_bare_face": "each element's outermost atom lies at a depth of 0.0 Å for F and 1.9 Å for Sn", "hse06_gap_eV": 5.54, "r2scan_rvv10_gap_without_spin_orbit_coupling_eV": 4.08, "spin_orbit_coupling_included": true, "bare_ionisation_energy_eV": 12.45, "bare_electron_affinity_eV": 6.91}, "film": {"formula": "HoRh", "space_group": "Pm-3m", "lattice_lengths_A": [3.374, 3.374, 3.374], "face": "(111)", "cells_in_the_ending": 1, "outer_planes_before_relaxing": "Ho, Rh at 1.0 Å, Ho at 1.9 Å, Rh at 2.9 Å", "on_the_relaxed_bare_face": "each element's outermost atom lies at a depth of 0.0 Å for Ho and 1.0 Å for Rh", "note": "The lattice lengths are the unstrained crystal's, and the bare levels the strained film's.", "bare_work_function_eV": 2.77}, "fit": "5 cells of HoRh(111) on 6 of SnF₄(001), with [1-21] along [100], in 99.1 Å² and 210 atoms; the film is strained by +2.2% and −1.6% in the plane and −0.1% along its normal", "values": {"electron_barrier_eV": null, "hole_barrier_eV": null, "work_of_separation_J_per_m2": 4.3, "shortest_distance_across_A": 2.1, "interface_dipole_eV": null}, "standard_errors": {"electron_barrier_eV": null, "hole_barrier_eV": null, "interface_dipole_eV": null}, "definitions": {"electron_barrier_eV": "The substrate's conduction edge less the Fermi level.", "hole_barrier_eV": "The Fermi level less the substrate's valence edge.", "work_of_separation_J_per_m2": "The energy to part the interface into two relaxed slabs, with the film still strained.", "shortest_distance_across_A": "The shortest distance between an atom of the substrate and one of the film.", "interface_dipole_eV": "How far joining raises the film's levels against the substrate's, from where a common vacuum level puts them.", "standard_errors": "Rough allowances for tied endings, a field in a slab, charge in r²SCAN's bands or a semimetal's gap on the k-mesh. They aren't statistical, and leave out the method's own error."}, "search": ["the learned potential PET-MAD, with D3's dispersion, relaxed 32 placings of 2 pairs of endings, and has a work of separation of 4.62 J/m² for this one", "SnF₄ ends, before relaxing and in one cell of its face, in F, SnF₂ at 1.9 Å", "HoRh ends, before relaxing and in one cell of its face, in Ho, Rh at 1.0 Å, Ho at 1.9 Å, Rh at 2.9 Å", "the potential has no spin, and was given Y in place of Ho"], "other_endings": [], "bonding": "shortest distance across 2.10 Å (Ho–F, the film's atom first); contacts within 1.17 times their covalent radii and 0.7 Å of both atoms' shortest: Ho–F 30.3 per nm² at 2.10–2.56 Å, Rh–F 1.0 per nm² at 2.29 Å", "structure": {"cell_A": [[-8.129, 0.0, 0.0], [-4.065, -12.194, 0.0], [0.0, 0.0, 44.8]], "symbols": "F Sn F F F F Sn F F F F Sn F F F F Sn F F F F Sn F F F F Sn F F F F Sn F F F F Sn F F F F Sn F F F F Sn F F F F Sn F F F F Sn F F F F Sn F F F F Sn F F F F Sn F F F F Sn F F F F Sn F F F F Sn F F F F Sn F F F F Sn F F F F Sn F F F F Sn F F F F Sn F F F F Sn F F F F Sn F F F F Sn F F F F Sn F F F F Sn F F F F Sn F F F F Sn F F F Rh Ho Rh Ho Rh Ho Rh Ho Rh Ho Rh Ho Rh Ho Rh Ho Rh Ho Rh Ho Rh Ho Rh Ho Rh Ho Rh Ho Rh Ho Rh Ho Rh Ho Rh Ho Rh Ho Rh Ho Rh Ho Rh Ho Rh Ho Rh Ho Rh Ho Rh Ho Rh Ho Rh Ho Rh Ho Rh Ho", "substrate_atoms": 150, "positions_from_the_learned_potential_A": [[-8.14, -8.13, 6.86], [-8.13, -8.13, 8.74], [-8.13, -6.1, 8.72], [-6.1, -8.13, 8.72], [-4.07, -4.06, 10.63], [-6.1, -6.1, 10.76], [-6.1, -6.1, 12.65], [-6.1, -8.13, 12.65], [-8.13, -6.1, 12.65], [-6.1, -6.1, 14.55], [-8.13, -8.13, 14.56], [-8.13, -8.13, 16.46], [-8.13, -6.1, 16.46], [-6.1, -8.13, 16.46], [-4.06, -4.06, 18.36], [-6.1, -6.1, 18.36], [-6.1, -6.1, 20.26], [-6.1, -8.13, 20.26], [-8.13, -6.1, 20.26], [-6.11, -6.1, 22.24], [-7.94, -8.73, 23.22], [-8.08, -5.93, 23.94], [-7.77, -4.42, 25.72], [-6.11, -6.29, 25.12], [-4.25, -1.88, 27.25], [-8.14, -4.06, 6.86], [-8.13, -4.07, 8.74], [-8.13, -2.03, 8.72], [-6.1, -4.07, 8.72], [-8.13, -12.19, 10.63], [-6.1, -2.03, 10.76], [-6.1, -2.03, 12.65], [-6.1, -4.06, 12.65], [-8.13, -2.03, 12.65], [-6.1, -2.03, 14.55], [-8.13, -4.06, 14.56], [-8.13, -4.06, 16.46], [-8.13, -2.03, 16.46], [-6.1, -4.06, 16.46], [-4.06, -0.0, 18.36], [-6.1, -2.03, 18.36], [-6.1, -2.03, 20.26], [-6.1, -4.06, 20.26], [-8.13, -2.03, 20.26], [-6.19, -2.03, 22.25], [-7.97, -4.05, 22.92], [-8.09, -1.93, 23.77], [-4.16, -11.87, 26.17], [-6.33, -2.01, 25.2], [-8.6, -9.71, 27.48], [-4.08, -8.13, 6.86], [-4.07, -8.13, 8.74], [-4.07, -6.1, 8.72], [-10.17, -8.13, 8.72], [-8.13, -4.06, 10.63], [-2.03, -6.1, 10.76], [-2.03, -6.1, 12.65], [-10.16, -8.13, 12.65], [-4.06, -6.1, 12.65], [-2.03, -6.1, 14.55], [-4.06, -8.13, 14.56], [-4.06, -8.13, 16.46], [-4.06, -6.1, 16.46], [-10.16, -8.13, 16.46], [-8.13, -4.06, 18.36], [-10.16, -6.1, 18.36], [-2.03, -6.1, 20.26], [-10.16, -8.13, 20.26], [-4.06, -6.1, 20.26], [-10.11, -6.14, 22.22], [-4.07, -8.21, 22.64], [-4.01, -6.2, 23.77], [-4.58, -3.84, 25.26], [-2.09, -5.61, 25.15], [-8.09, -2.16, 27.33], [-4.08, -4.06, 6.86], [-4.07, -4.07, 8.74], [-4.07, -2.03, 8.72], [-2.04, -4.07, 8.72], [-4.07, -12.19, 10.63], [-2.03, -2.03, 10.76], [-2.03, -2.03, 12.65], [-2.03, -4.06, 12.65], [-4.06, -2.03, 12.65], [-2.03, -2.03, 14.55], [-4.06, -4.06, 14.56], [-4.06, -4.06, 16.46], [-4.06, -2.03, 16.46], [-2.03, -4.06, 16.46], [-0.0, -0.0, 18.36], [-2.03, -2.03, 18.36], [-2.03, -2.03, 20.26], [-2.03, -4.06, 20.26], [-4.06, -2.03, 20.26], [-1.98, -1.97, 22.22], [-3.86, -3.91, 22.73], [-4.01, -2.21, 23.9], [-6.75, -11.52, 25.35], [-2.18, -2.24, 25.4], [-4.66, -9.55, 27.25], [-8.14, -12.19, 6.86], [-4.07, -0.0, 8.74], [-8.13, -10.16, 8.72], [-2.04, -0.0, 8.72], [-4.07, -8.13, 10.63], [-6.1, -10.16, 10.76], [-6.1, -10.16, 12.65], [-2.03, 0.0, 12.65], [-8.13, -10.16, 12.65], [-6.1, -10.16, 14.55], [-8.13, -12.19, 14.56], [-4.06, 0.0, 16.46], [-8.13, -10.16, 16.46], [-2.03, 0.0, 16.46], [-4.06, -8.13, 18.36], [-6.1, -10.16, 18.36], [-6.1, -10.16, 20.26], [-2.03, 0.0, 20.26], [-8.13, -10.16, 20.26], [-5.85, -10.2, 22.25], [-8.18, -11.48, 23.02], [-8.1, -10.2, 24.48], [-9.68, -9.1, 25.19], [-6.82, -9.01, 25.56], [-4.56, -5.52, 27.15], [-4.08, -12.19, 6.86], [-0.0, -0.0, 8.74], [-4.07, -10.16, 8.72], [-6.1, -0.0, 8.72], [-8.13, -8.13, 10.63], [-10.16, -10.16, 10.76], [-10.16, -10.16, 12.65], [-6.1, 0.0, 12.65], [-4.06, -10.16, 12.65], [-10.16, -10.16, 14.55], [-12.19, -12.19, 14.56], [0.0, 0.0, 16.46], [-4.06, -10.16, 16.46], [-6.1, 0.0, 16.46], [-8.13, -8.13, 18.36], [-10.16, -10.16, 18.36], [-10.16, -10.16, 20.26], [-6.1, 0.0, 20.26], [-4.06, -10.16, 20.26], [-10.35, -10.1, 22.26], [-12.07, -12.09, 22.67], [-4.03, -10.13, 23.53], [-3.94, -7.69, 25.64], [-9.35, -11.53, 25.51], [-8.12, -7.01, 27.18], [-8.7, -3.17, 37.94], [-7.43, -5.6, 37.5], [-6.06, -3.16, 36.38], [-8.79, -3.16, 35.35], [-7.43, -5.6, 34.42], [-6.08, -3.16, 33.44], [-8.77, -3.13, 32.4], [-7.46, -5.63, 31.48], [-6.05, -3.22, 30.47], [-8.62, -3.05, 29.39], [-7.35, -5.46, 28.82], [-6.1, -3.49, 26.81], [-4.63, -5.61, 37.94], [-3.36, -8.04, 37.5], [-2.0, -5.6, 36.38], [-4.72, -5.6, 35.35], [-3.37, -8.04, 34.42], [-2.01, -5.6, 33.44], [-4.72, -5.59, 32.45], [-3.29, -8.01, 31.5], [-1.96, -5.57, 30.36], [-4.7, -5.55, 29.52], [-3.17, -7.85, 28.85], [-2.03, -5.68, 27.34], [-4.63, -10.49, 37.94], [-7.43, -0.72, 37.5], [-10.13, -10.48, 36.38], [-4.72, -10.48, 35.35], [-7.43, -0.72, 34.42], [-10.14, -10.47, 33.44], [-4.75, -10.44, 32.44], [-7.43, -0.66, 31.49], [-10.18, -10.48, 30.43], [-4.83, -10.29, 29.47], [-7.34, -0.27, 28.83], [-10.69, -10.4, 26.91], [-8.7, -8.05, 37.94], [-7.43, -10.48, 37.5], [-6.06, -8.04, 36.38], [-8.79, -8.04, 35.35], [-7.43, -10.48, 34.42], [-6.08, -8.04, 33.44], [-8.77, -8.07, 32.36], [-7.48, -10.56, 31.47], [-6.07, -7.96, 30.44], [-8.65, -8.24, 29.2], [-7.33, -11.02, 28.79], [-5.74, -7.57, 26.87], [-4.63, -0.73, 37.94], [-3.36, -3.16, 37.5], [-2.0, -0.72, 36.38], [-4.72, -0.72, 35.35], [-3.37, -3.16, 34.42], [-2.01, -0.72, 33.44], [-4.74, -0.78, 32.39], [-3.29, -3.15, 31.47], [-1.98, -0.72, 30.36], [-4.76, -0.93, 29.29], [-3.09, -3.38, 28.75], [-1.89, -0.74, 26.97]], "relaxed_positions_A": [[-8.14, -8.13, 6.86], [-8.13, -8.13, 8.74], [-8.13, -6.1, 8.72], [-6.1, -8.13, 8.72], [-4.07, -4.06, 10.63], [-6.1, -6.1, 10.76], [-6.1, -6.1, 12.65], [-6.1, -8.13, 12.65], [-8.13, -6.1, 12.65], [-6.1, -6.1, 14.55], [-8.13, -8.13, 14.56], [-8.13, -8.13, 16.46], [-8.13, -6.1, 16.46], [-6.1, -8.13, 16.46], [-4.06, -4.06, 18.36], [-6.1, -6.1, 18.36], [-6.1, -6.1, 20.26], [-6.1, -8.13, 20.26], [-8.13, -6.1, 20.26], [-5.99, -5.97, 22.31], [-7.75, -8.96, 23.31], [-8.19, -5.85, 23.95], [-7.43, -4.51, 25.49], [-6.01, -6.83, 24.94], [-4.57, -2.02, 27.35], [-8.14, -4.06, 6.86], [-8.13, -4.07, 8.74], [-8.13, -2.03, 8.72], [-6.1, -4.07, 8.72], [-8.13, -12.19, 10.63], [-6.1, -2.03, 10.76], [-6.1, -2.03, 12.65], [-6.1, -4.06, 12.65], [-8.13, -2.03, 12.65], [-6.1, -2.03, 14.55], [-8.13, -4.06, 14.56], [-8.13, -4.06, 16.46], [-8.13, -2.03, 16.46], [-6.1, -4.06, 16.46], [-4.06, 0.0, 18.36], [-6.1, -2.03, 18.36], [-6.1, -2.03, 20.26], [-6.1, -4.06, 20.26], [-8.13, -2.03, 20.26], [-6.36, -2.06, 22.38], [-8.18, -4.01, 22.95], [-8.08, -1.85, 23.7], [-3.8, -11.86, 25.96], [-6.21, -2.04, 25.12], [-8.58, -9.61, 27.57], [-4.08, -8.13, 6.86], [-4.07, -8.13, 8.74], [-4.07, -6.1, 8.72], [-10.17, -8.13, 8.72], [-8.13, -4.06, 10.63], [-2.03, -6.1, 10.76], [-2.03, -6.1, 12.65], [-10.16, -8.13, 12.65], [-4.06, -6.1, 12.65], [-2.03, -6.1, 14.55], [-4.06, -8.13, 14.56], [-4.06, -8.13, 16.46], [-4.06, -6.1, 16.46], [-10.16, -8.13, 16.46], [-8.13, -4.06, 18.36], [-10.16, -6.1, 18.36], [-2.03, -6.1, 20.26], [-10.16, -8.13, 20.26], [-4.06, -6.1, 20.26], [-10.19, -6.08, 22.24], [-4.24, -8.11, 22.51], [-4.14, -6.14, 23.65], [-4.54, -3.98, 25.46], [-1.81, -5.27, 25.19], [-8.12, -2.2, 27.27], [-4.08, -4.06, 6.86], [-4.07, -4.07, 8.74], [-4.07, -2.03, 8.72], [-2.04, -4.07, 8.72], [-4.07, -12.19, 10.63], [-2.03, -2.03, 10.76], [-2.03, -2.03, 12.65], [-2.03, -4.06, 12.65], [-4.06, -2.03, 12.65], [-2.03, -2.03, 14.55], [-4.06, -4.06, 14.56], [-4.06, -4.06, 16.46], [-4.06, -2.03, 16.46], [-2.03, -4.06, 16.46], [0.0, 0.0, 18.36], [-2.03, -2.03, 18.36], [-2.03, -2.03, 20.26], [-2.03, -4.06, 20.26], [-4.06, -2.03, 20.26], [-1.91, -1.97, 22.25], [-4.06, -4.01, 22.83], [-4.04, -2.31, 24.12], [-6.42, -11.64, 25.01], [-2.38, -2.16, 25.82], [-4.42, -9.56, 27.2], [-8.14, -12.19, 6.86], [-4.07, -0.0, 8.74], [-8.13, -10.16, 8.72], [-2.04, -0.0, 8.72], [-4.07, -8.13, 10.63], [-6.1, -10.16, 10.76], [-6.1, -10.16, 12.65], [-2.03, 0.0, 12.65], [-8.13, -10.16, 12.65], [-6.1, -10.16, 14.55], [-8.13, -12.19, 14.56], [-4.06, 0.0, 16.46], [-8.13, -10.16, 16.46], [-2.03, 0.0, 16.46], [-4.06, -8.13, 18.36], [-6.1, -10.16, 18.36], [-6.1, -10.16, 20.26], [-2.03, 0.0, 20.26], [-8.13, -10.16, 20.26], [-5.81, -10.36, 22.29], [-8.51, -11.67, 23.2], [-8.0, -10.41, 24.55], [-9.74, -9.5, 25.12], [-6.84, -9.28, 25.78], [-5.63, -5.56, 27.37], [-4.08, -12.19, 6.86], [-0.0, -0.0, 8.74], [-4.07, -10.16, 8.72], [-6.1, -0.0, 8.72], [-8.13, -8.13, 10.63], [-10.16, -10.16, 10.76], [-10.16, -10.16, 12.65], [-6.1, 0.0, 12.65], [-4.06, -10.16, 12.65], [-10.16, -10.16, 14.55], [-12.19, -12.19, 14.56], [0.0, 0.0, 16.46], [-4.06, -10.16, 16.46], [-6.1, 0.0, 16.46], [-8.13, -8.13, 18.36], [-10.16, -10.16, 18.36], [-10.16, -10.16, 20.26], [-6.1, 0.0, 20.26], [-4.06, -10.16, 20.26], [-10.42, -9.95, 22.29], [-11.95, -12.04, 22.81], [-4.06, -10.0, 23.53], [-3.7, -7.08, 26.25], [-8.86, -11.65, 25.94], [-8.18, -7.05, 27.16], [-8.71, -3.19, 37.82], [-7.44, -5.62, 37.38], [-6.08, -3.18, 36.26], [-8.8, -3.18, 35.24], [-7.45, -5.62, 34.31], [-6.09, -3.18, 33.32], [-8.8, -3.16, 32.34], [-7.48, -5.62, 31.46], [-6.13, -3.19, 30.44], [-8.73, -3.06, 29.33], [-7.58, -5.41, 28.89], [-6.17, -3.42, 26.83], [-4.65, -5.63, 37.82], [-3.38, -8.06, 37.38], [-2.01, -5.62, 36.26], [-4.74, -5.62, 35.24], [-3.39, -8.06, 34.31], [-2.03, -5.62, 33.32], [-4.72, -5.6, 32.38], [-3.32, -8.04, 31.46], [-1.97, -5.63, 30.4], [-4.78, -5.59, 29.52], [-3.23, -7.82, 28.9], [-2.08, -5.85, 27.26], [-4.65, -10.51, 37.82], [-7.44, -0.74, 37.38], [-10.14, -10.5, 36.26], [-4.74, -10.5, 35.24], [-7.45, -0.74, 34.31], [-10.16, -10.49, 33.32], [-4.76, -10.47, 32.37], [-7.43, -0.7, 31.43], [-10.14, -10.47, 30.41], [-4.78, -10.31, 29.43], [-7.3, -0.3, 28.88], [-10.48, -10.57, 27.06], [-8.71, -8.07, 37.82], [-7.44, -10.5, 37.38], [-6.08, -8.06, 36.26], [-8.8, -8.06, 35.24], [-7.45, -10.5, 34.31], [-6.09, -8.06, 33.32], [-8.77, -8.09, 32.31], [-7.46, -10.58, 31.36], [-6.1, -8.0, 30.39], [-8.65, -8.17, 29.25], [-7.23, -11.06, 28.72], [-5.73, -7.73, 26.85], [-4.65, -0.75, 37.82], [-3.38, -3.18, 37.38], [-2.01, -0.74, 36.26], [-4.74, -0.74, 35.24], [-3.39, -3.18, 34.31], [-2.03, -0.74, 33.32], [-4.72, -0.78, 32.32], [-3.33, -3.18, 31.38], [-1.95, -0.78, 30.32], [-4.67, -0.97, 29.26], [-3.16, -3.62, 28.72], [-1.54, -0.53, 26.83]], "largest_force_eV_per_A": 0.033}, "notes_on_the_results": {"warnings": ["The Fermi level has reached r²SCAN's own conduction band, whose carriers hold it back, so the barriers are less sure. The edges are read just behind the relaxed atoms.", "The joined cell has rearranged, moving an atom of F in SnF₄ by 3.8 Å, and another search could end elsewhere.", "The crystals have begun to react or mix, and the values include that. These atoms have lost at least half of their shortest bonds to their own crystal, and are bonded to the other: 1 Sn of SnF₄ (from F to Ho) and 16 F of SnF₄ (from Sn to Ho).", "The 4f electrons of Ho are held in the core, as for a trivalent atom. The earlier builds, which ran the first relaxations and any first HSE06 run, had pslibrary's PAW files with an added f projector that was set by agreement with VASP."], "why_null": "Values of electron_barrier_eV, hole_barrier_eV and interface_dipole_eV that aren't known to be sound are left out."}, "run_times": ["structure search with the learned potential PET-MAD and D3 (210 atoms): 970 s on 16 vCPUs (AMD EPYC).", "r²SCAN+rVV10 potentials and edges of a bulk crystal in our DFT code (5 atoms): 5 s on 16 vCPUs (AMD EPYC).", "HSE06 band edges of a bulk crystal in our DFT code (5 atoms): 6 s on 16 vCPUs (AMD EPYC).", "r²SCAN+rVV10 relaxation of a slab in our DFT code, 3 runs (60 to 210 atoms): 63 to 1,243 s each on 16 vCPUs (AMD EPYC).", "r²SCAN+rVV10 single point of a slab in our DFT code (210 atoms): 266 s on 60 vCPUs (Intel Xeon).", "r²SCAN+rVV10 single point of a slab in our DFT code, 2 runs (60 to 150 atoms): 69 to 166 s each on 16 vCPUs (AMD EPYC).", "r²SCAN+rVV10 single point of a slab in our DFT code (210 atoms): 536 s on 60 vCPUs (Intel Xeon).", "r²SCAN+rVV10 single point of a slab in our DFT code (150 atoms): 78 s on 32 vCPUs (AMD EPYC).", "r²SCAN+rVV10 single point of a slab in our DFT code (60 atoms): 93 s on 16 vCPUs (Intel Xeon).", "potentials and band edges of a bulk crystal in our DFT code, in r²SCAN+rVV10 (5 atoms): 6 s on 16 vCPUs (AMD EPYC).", "HSE06 band edges of SnF₄, at listed points and over the zone, in our DFT code (5 atoms): 9 s on 16 vCPUs (AMD EPYC)."]}